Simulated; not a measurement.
{"formula": "K2TlAs", "space_group": "Pbcm", "property": "Bader charges", "method": {"name": "r²SCAN+rVV10, with Bader's analysis of the density", "program": "our DFT code", "known_error": "In our tests on over 100 crystals, our DFT code's and VASP's mean charges of an element differed by 0.01 e in the median, and by about 0.3 e at most, in perchlorates, where our DFT code's match a calculation with all the electrons."}, "notes": ["A Bader charge is not an oxidation state: in a salt it's usually smaller, and in an alloy it also counts how the atoms share the space.", "Our own script averages the atoms' charges, and gives any maximum of the density on a bond between two like atoms of a non-metal or metalloid to those atoms.", "Electrons between the atoms, as in an electride, count as an atom's unless the density has a maximum there.", "The values leave out spin–orbit coupling."], "caution": "The crystal's structure or ground state is in some doubt; see the notes after the results.", "structure": {"cell": {"a": 6.662, "b": 12.43, "c": 6.215}, "sites": [["K", "4d", 0.0734, 0.1547, 0.25], ["K", "4d", 0.3211, 0.4755, 0.25], ["Tl", "4c", 0.5617, 0.25, 0], ["As", "4d", 0.1791, 0.8859, 0.25]], "relaxed_in": "r²SCAN+rVV10", "starting_structure": "a guess, made by putting other elements into another crystal's structure, and relaxing or resizing it with learned potentials"}, "values": {"mean_charges_e": {"K": 0.74, "Tl": -0.17, "As": -1.32}, "mean_basin_volumes_Å3": {"K": 23.1, "Tl": 37.6, "As": 44.8}}, "ground_state": {"method": "r²SCAN+rVV10", "program": "our DFT code", "energy_above_hull_meV_per_atom": 0, "magnetic_order": "none"}, "notes_on_the_results": {"notes": ["The remaining notes are on the crystal's structure and ground state.", "The ground state's bands, in r²SCAN+rVV10, touch or overlap only slightly, and that functional can close a real gap.", "Spin–orbit coupling takes the ground state's density of states at the Fermi level from 0.15 to 0.00 per eV per atom."]}, "run_times": {"this_property": ["Our DFT code, r²SCAN+rVV10 single point with Bader charges (16 atoms, 180 k-points): 31 s on 16 vCPUs (Intel Xeon)."]}}